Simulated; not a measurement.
{"series": "Ni clusters on bare ZrN(100)", "what_changes": "the number of atoms", "about": "These values are gathered from the members' own records, and the series may have further members that aren't given here. A pair of members is compared in the methods that have both. The methods disagree on it if two put it in opposite orders, each by more than any stated margin, and it's otherwise too close to tell if one is within that margin. Signs are counted likewise. A percentage is null where the mean size is within the margin. Agreement between methods doesn't show that they're right.", "quantities": [{"quantity": "binding of the last atom, against a lone adatom, in eV", "methods_and_checks": ["Slab DFT in our DFT code, on the lowest flat and heaped clusters that a search with learned potentials and DFT found. Each semilocal method relaxed those, and any hybrid's or VASP's values are single points. A positive binding is a gain. One that breaks or much stretches a bond of the slab counts as reacted, and is used only where no other was found, or where most clusters react. A cluster is heaped if an atom sits on top of others, or stands over 1.2 Å above one and clearly further from the slab, so an upright one counts. Any other is called flat, and can be tilted, puckered or even three-dimensional. Either may be a saddle. This method missed our own marks against measurements. In r²SCAN+rVV10, dimers' binding on metals had a median error of 47% (0.09 eV; always guessing the measured median gives 34%), too strong in 6 of 14, with the right sign in 10 of 11 changes over 0.1 eV. Lone atoms' binding, nearly all on metals, had a median error of 26% (0.53 eV; always guessing the measured median gives 15%), too strong in 21 of 26, with the right sign in 48 of 62 changes over 0.1 eV. Whether the flat cluster of six is the lower gave the observed wetting in 50 of 59 pairs, and wrongly said 'wets' in 9 and 'does not wet' in 0, while guessing that metals alone are wetted gets 50. No nitride, silica or passivated face was among these. The search can miss a form's lowest cluster, and the slab, its mesh or a sheet's cell can be too small. A search of twice the effort from another seed, on 25 random pairs whose surface mostly stays intact, ended over 0.1 eV lower for 8 of 129 structures and as much higher for 1 (by at most 1.2 eV, or 11% of that one's binding against free atoms). It found 6 forms that the first hadn't, and missed 3. With a denser mesh (and a metal one layer thicker) or a wider sheet, the binding per atom of 12 clusters of four against free atoms moved by at most 0.09 eV (2%). Heaped less flat moved by at most 0.11 eV (10% of its mean size), but for one case whose new search missed the lowest heap, by 2.0 eV."], "members": [{"member": "2 atoms", "note": "Its own record lists doubts.", "r²SCAN+rVV10": 0.76, "RPBE": 0.79}, {"member": "3 atoms", "note": "Its own record lists doubts.", "r²SCAN+rVV10": 0.51, "RPBE": 0.5}, {"member": "4 atoms", "note": "Its flat form's atoms differ in height by 1.2 Å, so that form isn't a level layer.", "r²SCAN+rVV10": 0.89, "RPBE": 1.01}, {"member": "5 atoms", "note": "Its flat form's atoms differ in height by 1.1 Å, so that form isn't a level layer.", "r²SCAN+rVV10": 1.18, "RPBE": 1.07}, {"member": "6 atoms", "note": "Its flat form's atoms differ in height by 1.1 Å, so that form isn't a level layer. Its own record lists doubts.", "r²SCAN+rVV10": 0.74, "RPBE": 0.84}], "agreement": {"margin": 0.05, "RPBE against r²SCAN+rVV10": {"on_each_member's_sign": {"agree": 5, "disagree": 0}, "on_each_pair's_order": {"agree": 9, "disagree": 0, "too_close_to_tell": 1}, "mean_difference": 0.026, "mean_absolute_difference_as_percent_of_the_mean_size": 9.1, "mean_absolute_difference_in_changes_between_members_as_percent_of_their_mean_size": 38.3}}}, {"quantity": "energy per atom over the bulk metal, in eV", "methods_and_checks": ["Slab DFT in our DFT code, on the lowest flat and heaped clusters that a search with learned potentials and DFT found. Each semilocal method relaxed those, and any hybrid's or VASP's values are single points. A positive binding is a gain. One that breaks or much stretches a bond of the slab counts as reacted, and is used only where no other was found, or where most clusters react. A cluster is heaped if an atom sits on top of others, or stands over 1.2 Å above one and clearly further from the slab, so an upright one counts. Any other is called flat, and can be tilted, puckered or even three-dimensional. Either may be a saddle. This method missed our own marks against measurements. In r²SCAN+rVV10, dimers' binding on metals had a median error of 47% (0.09 eV; always guessing the measured median gives 34%), too strong in 6 of 14, with the right sign in 10 of 11 changes over 0.1 eV. Lone atoms' binding, nearly all on metals, had a median error of 26% (0.53 eV; always guessing the measured median gives 15%), too strong in 21 of 26, with the right sign in 48 of 62 changes over 0.1 eV. Whether the flat cluster of six is the lower gave the observed wetting in 50 of 59 pairs, and wrongly said 'wets' in 9 and 'does not wet' in 0, while guessing that metals alone are wetted gets 50. No nitride, silica or passivated face was among these. The search can miss a form's lowest cluster, and the slab, its mesh or a sheet's cell can be too small. A search of twice the effort from another seed, on 25 random pairs whose surface mostly stays intact, ended over 0.1 eV lower for 8 of 129 structures and as much higher for 1 (by at most 1.2 eV, or 11% of that one's binding against free atoms). It found 6 forms that the first hadn't, and missed 3. With a denser mesh (and a metal one layer thicker) or a wider sheet, the binding per atom of 12 clusters of four against free atoms moved by at most 0.09 eV (2%). Heaped less flat moved by at most 0.11 eV (10% of its mean size), but for one case whose new search missed the lowest heap, by 2.0 eV."], "members": [{"member": "2 atoms", "note": "Its own record lists doubts.", "r²SCAN+rVV10": 1.15, "RPBE": 1.0}, {"member": "3 atoms", "note": "Its own record lists doubts.", "r²SCAN+rVV10": 1.1, "RPBE": 0.96}, {"member": "4 atoms", "note": "Its flat form's atoms differ in height by 1.2 Å, so that form isn't a level layer.", "r²SCAN+rVV10": 0.99, "RPBE": 0.82}, {"member": "5 atoms", "note": "Its flat form's atoms differ in height by 1.1 Å, so that form isn't a level layer.", "r²SCAN+rVV10": 0.86, "RPBE": 0.72}, {"member": "6 atoms", "note": "Its flat form's atoms differ in height by 1.1 Å, so that form isn't a level layer. Its own record lists doubts.", "r²SCAN+rVV10": 0.85, "RPBE": 0.69}], "agreement": {"margin": 0.04, "RPBE against r²SCAN+rVV10": {"on_each_member's_sign": {"agree": 5, "disagree": 0}, "on_each_pair's_order": {"agree": 8, "disagree": 0, "too_close_to_tell": 2}, "mean_difference": -0.152, "mean_absolute_difference_as_percent_of_the_mean_size": 15.4, "mean_absolute_difference_in_changes_between_members_as_percent_of_their_mean_size": 9.5}}}, {"quantity": "heaped less flat, for the whole cluster (positive if flat is lower), in eV", "methods_and_checks": ["Slab DFT in our DFT code, on the lowest flat and heaped clusters that a search with learned potentials and DFT found. Each semilocal method relaxed those, and any hybrid's or VASP's values are single points. A positive binding is a gain. One that breaks or much stretches a bond of the slab counts as reacted, and is used only where no other was found, or where most clusters react. A cluster is heaped if an atom sits on top of others, or stands over 1.2 Å above one and clearly further from the slab, so an upright one counts. Any other is called flat, and can be tilted, puckered or even three-dimensional. Either may be a saddle. This method missed our own marks against measurements. In r²SCAN+rVV10, dimers' binding on metals had a median error of 47% (0.09 eV; always guessing the measured median gives 34%), too strong in 6 of 14, with the right sign in 10 of 11 changes over 0.1 eV. Lone atoms' binding, nearly all on metals, had a median error of 26% (0.53 eV; always guessing the measured median gives 15%), too strong in 21 of 26, with the right sign in 48 of 62 changes over 0.1 eV. Whether the flat cluster of six is the lower gave the observed wetting in 50 of 59 pairs, and wrongly said 'wets' in 9 and 'does not wet' in 0, while guessing that metals alone are wetted gets 50. No nitride, silica or passivated face was among these. The search can miss a form's lowest cluster, and the slab, its mesh or a sheet's cell can be too small. A search of twice the effort from another seed, on 25 random pairs whose surface mostly stays intact, ended over 0.1 eV lower for 8 of 129 structures and as much higher for 1 (by at most 1.2 eV, or 11% of that one's binding against free atoms). It found 6 forms that the first hadn't, and missed 3. With a denser mesh (and a metal one layer thicker) or a wider sheet, the binding per atom of 12 clusters of four against free atoms moved by at most 0.09 eV (2%). Heaped less flat moved by at most 0.11 eV (10% of its mean size), but for one case whose new search missed the lowest heap, by 2.0 eV."], "members": [{"member": "4 atoms", "note": "Its flat form's atoms differ in height by 1.2 Å, so that form isn't a level layer.", "r²SCAN+rVV10": 0.0, "RPBE": 0.0}, {"member": "5 atoms", "note": "Its flat form's atoms differ in height by 1.1 Å, so that form isn't a level layer.", "r²SCAN+rVV10": -0.66, "RPBE": -0.58}], "agreement": {"margin": 0.05, "RPBE against r²SCAN+rVV10": {"on_each_member's_sign": {"agree": 1, "disagree": 0, "too_close_to_tell": 1}, "on_each_pair's_order": {"agree": 1, "disagree": 0}, "mean_difference": 0.04, "mean_absolute_difference_as_percent_of_the_mean_size": 12.1, "mean_absolute_difference_in_changes_between_members_as_percent_of_their_mean_size": 12.1}}}]}